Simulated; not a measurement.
{"formula": "YPt3Zn2", "space_group": "P6_3/mmc", "property": "Bader charges", "method": {"name": "r²SCAN, with Bader's analysis of the density", "program": "our DFT code", "known_error": "In our tests on over 100 crystals, our DFT code's and VASP's mean charges of an element differed by 0.01 e in the median, and by about 0.3 e at most, in perchlorates, where our DFT code's match a calculation with all the electrons."}, "notes": ["Sites are numbered by element in the order of the structure's list, and are given only where an element's atoms differ by 0.05 e or more.", "A Bader charge is not an oxidation state: in a salt it's usually smaller, and in an alloy it also counts how the atoms share the space.", "Our own script averages the atoms' charges, and gives any maximum of the density on a bond between two like atoms of a non-metal or metalloid to those atoms.", "Electrons between the atoms, as in an electride, count as an atom's unless the density has a maximum there.", "The values leave out spin–orbit coupling."], "values": {"mean_charges_e": {"Y": 1.86, "Pt": -0.96, "Zn": 0.51}, "charges_of_unlike_sites_e": {"Pt1": -0.7, "Pt2": -1.09}, "mean_basin_volumes_Å3": {"Y": 13.9, "Pt": 21.2, "Zn": 12.0}}, "structure": {"cell": {"a": 4.358, "c": 12.324}, "sites": [["Y", "2b", 0, 0, 0.25], ["Pt", "2a", 0, 0, 0], ["Pt", "4f", "1/3", "2/3", 0.1295], ["Zn", "4f", "1/3", "2/3", 0.5805]], "relaxed_in": "r²SCAN", "starting_structure": "a guess, made by putting other elements into another crystal's structure, and relaxing or resizing it with learned potentials"}, "ground_state": {"method": "r²SCAN", "program": "our DFT code", "energy_above_hull_meV_per_atom": 15, "magnetic_order": "none"}, "run_times": {"this_property": ["Our DFT code, r²SCAN single point with Bader charges (12 atoms, 576 k-points): 35 s on 4 vCPUs (AMD EPYC)."]}}